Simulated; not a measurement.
{"material": "Fm-3m Co(100) on P2₁/c ZnAs₂(100)", "family": "metals on semiconductors and insulators", "design": {"substrate": "ZnAs2", "film": "Co Fm-3m", "fit": 1}, "method": "One abrupt interface between two stoichiometric slabs in vacuum, at 0 K, with the film strained to the substrate. Indices are on the axes of each space group's standard setting. Each crystal was relaxed beforehand in r²SCAN+rVV10 in VASP. The learned potential PET-MAD ranked its faces and endings, and with D3 chose the arrangement, and but for magnetic metals and some other magnets set the film's thinning and inner displacements and each slab's far face, which DFT holds as they are. r²SCAN+rVV10 in our DFT code (PAW, 480 eV, dipole correction) relaxed up to 6 Å on each side of the interface, and the same atoms of each slab alone, for up to three pairs of endings. The values are those of the pair with the highest work of separation less the cost of its two cuts, which is the potential's less what the bare slabs gain in DFT. Band edges are those of the unstrained bulk crystals in HSE06, plus any spin–orbit shift from r²SCAN in VASP, lined up by the atoms' potentials in each slab's middle, and followed to the interface along any field there.", "check_against_measurements": {"summary": "The barriers were compared with published measurements on 249 pairs, whatever face was measured and with a pair's two barriers related by its measured gap, and were 0.45 eV off for electrons and 0.53 for holes (root mean square), with the largest misses on wide gaps. Their differences between two substrates under one metal beat predicting none, though for electrons only narrowly without the gaps of over 5 eV, but those between two metals on one substrate didn't: they were 0.44 eV off against 0.38, though 70% of those measured at 0.2 eV or more had the right sign. The works were compared with those of 62 pairs, mostly from liquid drops on ceramics or glass and then raised by 28% (the median by which the solid metals' calculated surface energies exceed their liquids' measured surface tensions), and were 0.76 J/m² too high on average, most of all on nitrides, SiC and diamond, and their differences were worse than predicting none (1.04 against 0.54 J/m²). The dipole is unchecked. Where two metals' barriers were calculated to differ by 0.65 eV or more, the measured difference was typically a third of that, so a ranking of metals is the calculation's, and may not hold in real contacts. The 25 electron barriers that were calculated at 0.6 eV or less, with 1.5 eV or more for holes, were 0.5 eV too low on average. About a fifth of the library was added after this comparison: most of its magnets, ordered alloys and semimetals, every crystal of over 24 atoms, and those with Pr, Nd or a noble gas. Eleven electron barriers with those metals, seven of them Cr's, were then 0.77 eV off, or 0.43 without Cr on BN, which was 2.2 eV too low. Three more were stopped unfinished.", "properties": {"electron barrier": {"bar": "missed, with an error in a change of substrate of 0.63 eV, against a bar of 0.40 and 1.31 for predicting no change", "least_change_taken_as_resolved": "0.65 eV"}, "hole barrier": {"bar": "missed, with an error in a change of substrate of 0.80 eV, against a bar of 0.40 and 1.71 for predicting no change", "least_change_taken_as_resolved": "0.8 eV"}}, "failed": {"a barrier's change between two metals on one substrate": "an error of 0.44 eV, against a bar of 0.40 and 0.38 for predicting no change", "work of separation": "an error in a change of 1.04 J/m², against a bar of 0.45 and 0.54 for predicting no change"}}, "warnings": ["Nothing tests how far the two crystals would react in time, or whether this interface could be grown. Other faces, endings or oxygen contents can give very different values."], "caution": "Some of these results are doubtful; see the notes after them.", "substrate": {"formula": "ZnAs2", "space_group": "P2_1/c", "lattice_lengths_A": [9.262, 7.651, 7.978], "face": "(100)", "cells_in_the_ending": 1, "outer_planes_before_relaxing": "Zn₂As₂, As₄ at 1.3 Å, Zn₂As₂ at 2.8 Å", "on_the_relaxed_bare_face": "each element's outermost atom lies at a depth of 0.0 Å for As and 0.5 Å for Zn", "hse06_gap_eV": 0.88, "r2scan_rvv10_gap_without_spin_orbit_coupling_eV": 0.49, "spin_orbit_coupling_included": true, "bare_ionisation_energy_eV": 4.61, "bare_electron_affinity_eV": 3.73}, "film": {"formula": "Co", "space_group": "Fm-3m", "lattice_lengths_A": [3.502, 3.502, 3.502], "face": "(100)", "cells_in_the_ending": 1, "outer_planes_before_relaxing": "Co, Co at 1.8 Å", "note": "The lattice lengths are the unstrained crystal's, and the bare levels the strained film's.", "bare_work_function_eV": 4.48}, "fit": "10 cells of Co(100) on 1 of ZnAs₂(100), with [021] along [010], in 61.0 Å² and 142 atoms; the film is strained by +1.9% and −2.3% in the plane and +0.2% along its normal", "values": {"electron_barrier_eV": 0.87, "hole_barrier_eV": 0.01, "work_of_separation_J_per_m2": 1.84, "shortest_distance_across_A": 2.3, "interface_dipole_eV": -0.12}, "standard_errors": {"electron_barrier_eV": 0.2, "hole_barrier_eV": 0.2, "interface_dipole_eV": 0.2}, "definitions": {"electron_barrier_eV": "The substrate's conduction edge less the Fermi level.", "hole_barrier_eV": "The Fermi level less the substrate's valence edge.", "work_of_separation_J_per_m2": "The energy to part the interface into two relaxed slabs, with the film still strained.", "shortest_distance_across_A": "The shortest distance between an atom of the substrate and one of the film.", "interface_dipole_eV": "How far joining raises the film's levels against the substrate's, from where a common vacuum level puts them.", "standard_errors": "Rough allowances for tied endings, a field in a slab, charge in r²SCAN's bands or a semimetal's gap on the k-mesh. They aren't statistical, and leave out the method's own error."}, "search": ["the learned potential PET-MAD, with D3's dispersion, relaxed 32 placings, and has a work of separation of 3.11 J/m² for this one", "ZnAs₂ ends, before relaxing and in one cell of its face, in Zn₂As₂, As₄ at 1.3 Å, Zn₂As₂ at 2.8 Å", "the potential has no spin, and was given Ni in place of Co", "in the search, ferromagnetic Co kept its bulk's structure throughout"], "other_endings": [], "bonding": "shortest distance across 2.30 Å (Co–As, the film's atom first); contacts within 1.17 times their covalent radii and 0.7 Å of both atoms' shortest: Co–As 26.2 per nm² at 2.30–2.59 Å, Co–Zn 13.1 per nm² at 2.42–2.71 Å", "structure": {"cell_A": [[7.651, 0.0, 0.0], [0.0, 7.978, 0.0], [0.0, 0.0, 50.4]], "symbols": "Zn Zn As As As As As As Zn Zn As As As As Zn Zn As As As As As As Zn Zn Zn Zn As As As As As As Zn Zn As As As As Zn Zn As As As As As As Zn Zn Zn Zn As As As As As As Zn Zn As As As As Zn Zn As As As As As As Zn Zn Co Co Co Co Co Co Co Co Co Co Co Co Co Co Co Co Co Co Co Co Co Co Co Co Co Co Co Co Co Co Co Co Co Co Co Co Co Co Co Co Co Co Co Co Co Co Co Co Co Co Co Co Co Co Co Co Co Co Co Co Co Co Co Co Co Co Co Co Co Co", "substrate_atoms": 72, "positions_from_the_learned_potential_A": [[4.9, 4.98, 7.19], [6.58, 0.99, 7.19], [4.22, 0.97, 6.64], [7.25, 4.96, 6.64], [3.85, 2.94, 8.06], [7.62, 6.94, 8.06], [3.89, 7.01, 8.12], [7.59, 3.02, 8.12], [1.9, 6.97, 9.53], [1.92, 2.98, 9.53], [5.69, 3.0, 9.68], [5.79, 6.99, 9.68], [1.95, 4.98, 10.86], [1.87, 0.99, 10.86], [5.75, 1.01, 11.03], [5.72, 4.99, 11.03], [3.74, 1.01, 12.42], [0.09, 5.0, 12.42], [3.77, 4.97, 12.46], [0.06, 0.98, 12.46], [3.25, 6.99, 13.75], [0.57, 3.0, 13.75], [3.05, 2.98, 13.78], [0.77, 6.97, 13.78], [4.6, 6.98, 15.79], [6.88, 2.99, 15.79], [4.4, 2.98, 15.82], [7.08, 6.96, 15.82], [3.88, 4.99, 17.11], [7.59, 1.01, 17.11], [3.91, 0.97, 17.15], [7.57, 4.96, 17.15], [1.91, 0.99, 18.57], [1.92, 4.98, 18.57], [5.7, 4.98, 18.7], [5.77, 0.99, 18.7], [1.95, 6.98, 19.92], [1.88, 2.99, 19.92], [5.74, 2.99, 20.04], [5.73, 6.98, 20.04], [3.74, 3.01, 21.47], [0.09, 7.0, 21.47], [3.77, 6.97, 21.51], [0.06, 2.98, 21.51], [3.25, 1.01, 22.8], [0.57, 5.0, 22.8], [3.05, 4.98, 22.83], [0.77, 0.99, 22.83], [4.6, 1.0, 24.83], [6.88, 4.99, 24.83], [4.4, 4.97, 24.86], [7.08, 0.98, 24.86], [3.88, 6.99, 26.15], [7.59, 3.0, 26.15], [3.91, 2.97, 26.19], [7.57, 6.96, 26.19], [1.91, 2.99, 27.54], [1.93, 7.01, 27.53], [5.7, 7.01, 27.84], [5.75, 3.04, 27.81], [2.54, 1.01, 28.76], [1.33, 5.02, 28.72], [6.49, 5.03, 29.13], [5.05, 1.08, 29.15], [3.3, 4.64, 30.0], [0.32, 0.79, 29.62], [5.15, 1.42, 31.68], [6.68, 4.85, 31.67], [2.33, 3.2, 31.73], [0.72, 7.82, 31.79], [3.74, 6.44, 31.54], [7.57, 2.45, 31.38], [2.97, 4.73, 43.76], [2.21, 3.13, 42.01], [2.97, 4.73, 40.25], [2.21, 3.13, 38.5], [2.97, 4.73, 36.74], [2.21, 3.13, 34.98], [2.97, 4.73, 33.23], [3.74, 2.33, 43.76], [2.97, 0.74, 42.01], [3.74, 2.33, 40.25], [2.97, 0.74, 38.5], [3.74, 2.33, 36.74], [2.97, 0.74, 34.98], [3.74, 2.33, 33.23], [4.5, 7.92, 43.76], [3.74, 6.32, 42.01], [4.5, 7.92, 40.25], [3.74, 6.32, 38.5], [4.5, 7.92, 36.74], [3.74, 6.32, 34.98], [4.5, 7.92, 33.23], [0.68, 3.93, 43.76], [7.56, 2.33, 42.01], [0.68, 3.93, 40.25], [7.56, 2.33, 38.5], [0.68, 3.93, 36.74], [7.56, 2.33, 34.98], [0.68, 3.93, 33.23], [1.44, 1.53, 43.76], [0.68, 7.92, 42.01], [1.44, 1.53, 40.25], [0.68, 7.92, 38.5], [1.44, 1.53, 36.74], [0.68, 7.92, 34.98], [1.44, 1.53, 33.23], [2.21, 7.12, 43.76], [1.44, 5.52, 42.01], [2.21, 7.12, 40.25], [1.44, 5.52, 38.5], [2.21, 7.12, 36.74], [1.44, 5.52, 34.98], [2.21, 7.12, 33.23], [6.03, 3.13, 43.76], [5.27, 1.53, 42.01], [6.03, 3.13, 40.25], [5.27, 1.53, 38.5], [6.03, 3.13, 36.74], [5.27, 1.53, 34.98], [6.03, 3.13, 33.23], [6.8, 0.74, 43.76], [6.03, 7.12, 42.01], [6.8, 0.74, 40.25], [6.03, 7.12, 38.5], [6.8, 0.74, 36.74], [6.03, 7.12, 34.98], [6.8, 0.74, 33.23], [7.56, 6.32, 43.76], [6.8, 4.73, 42.01], [7.56, 6.32, 40.25], [6.8, 4.73, 38.5], [7.56, 6.32, 36.74], [6.8, 4.73, 34.98], [7.56, 6.32, 33.23], [5.27, 5.52, 43.76], [4.5, 3.93, 42.01], [5.27, 5.52, 40.25], [4.5, 3.93, 38.5], [5.27, 5.52, 36.74], [4.5, 3.93, 34.98], [5.27, 5.52, 33.23]], "relaxed_positions_A": [[4.9, 4.98, 7.19], [6.58, 0.99, 7.19], [4.22, 0.97, 6.64], [7.25, 4.96, 6.64], [3.85, 2.94, 8.06], [7.62, 6.94, 8.06], [3.89, 7.01, 8.12], [7.59, 3.02, 8.12], [1.9, 6.97, 9.53], [1.92, 2.98, 9.53], [5.69, 3.0, 9.68], [5.79, 6.99, 9.68], [1.95, 4.98, 10.86], [1.87, 0.99, 10.86], [5.75, 1.01, 11.03], [5.72, 4.99, 11.03], [3.74, 1.01, 12.42], [0.09, 5.0, 12.42], [3.77, 4.97, 12.46], [0.06, 0.98, 12.46], [3.25, 6.99, 13.75], [0.57, 3.0, 13.75], [3.05, 2.98, 13.78], [0.77, 6.97, 13.78], [4.6, 6.98, 15.79], [6.88, 2.99, 15.79], [4.4, 2.98, 15.82], [7.08, 6.96, 15.82], [3.88, 4.99, 17.11], [7.59, 1.01, 17.11], [3.91, 0.97, 17.15], [7.57, 4.96, 17.15], [1.91, 0.99, 18.57], [1.92, 4.98, 18.57], [5.7, 4.98, 18.7], [5.77, 0.99, 18.7], [1.95, 6.98, 19.92], [1.88, 2.99, 19.92], [5.74, 2.99, 20.04], [5.73, 6.98, 20.04], [3.74, 3.01, 21.47], [0.09, 7.0, 21.47], [3.77, 6.97, 21.51], [0.06, 2.98, 21.51], [3.25, 1.01, 22.8], [0.57, 5.0, 22.8], [3.05, 4.98, 22.83], [0.77, 0.99, 22.83], [4.6, 1.0, 24.83], [6.88, 4.99, 24.83], [4.4, 4.97, 24.86], [7.08, 0.98, 24.86], [3.88, 6.99, 26.15], [7.59, 3.0, 26.15], [3.91, 2.97, 26.19], [7.57, 6.96, 26.19], [1.92, 2.98, 27.57], [1.93, 7.0, 27.54], [5.69, 6.98, 27.81], [5.76, 3.01, 27.79], [2.57, 0.99, 28.83], [1.34, 5.02, 28.78], [6.44, 4.99, 29.09], [5.14, 1.03, 29.09], [3.33, 4.71, 30.02], [0.31, 0.83, 29.59], [5.12, 1.34, 31.61], [6.62, 4.87, 31.58], [2.39, 3.15, 31.67], [0.73, 7.79, 31.75], [3.7, 6.61, 31.45], [7.55, 2.48, 31.34], [2.97, 4.73, 43.79], [2.2, 3.13, 42.03], [2.97, 4.73, 40.28], [2.2, 3.13, 38.52], [2.96, 4.72, 36.76], [2.2, 3.15, 35.01], [2.98, 4.77, 33.28], [3.73, 2.33, 43.79], [2.97, 0.74, 42.03], [3.73, 2.33, 40.28], [2.97, 0.74, 38.52], [3.73, 2.34, 36.77], [2.98, 0.75, 35.02], [3.76, 2.29, 33.3], [4.5, 7.92, 43.79], [3.73, 6.32, 42.03], [4.5, 7.92, 40.28], [3.73, 6.32, 38.52], [4.51, 7.92, 36.77], [3.73, 6.32, 35.07], [4.51, 7.87, 33.35], [0.67, 3.93, 43.79], [7.56, 2.33, 42.03], [0.67, 3.93, 40.28], [7.56, 2.33, 38.52], [0.67, 3.93, 36.76], [7.56, 2.35, 34.96], [0.67, 3.96, 33.25], [1.44, 1.54, 43.79], [0.67, 7.92, 42.03], [1.44, 1.54, 40.28], [0.67, 7.92, 38.52], [1.43, 1.55, 36.76], [0.66, 7.93, 35.04], [1.45, 1.51, 33.34], [2.2, 7.12, 43.79], [1.44, 5.52, 42.03], [2.2, 7.12, 40.28], [1.44, 5.52, 38.52], [2.2, 7.12, 36.77], [1.42, 5.52, 34.97], [2.24, 7.11, 33.36], [6.03, 3.13, 43.79], [5.26, 1.54, 42.03], [6.03, 3.13, 40.28], [5.26, 1.54, 38.52], [6.03, 3.13, 36.76], [5.28, 1.54, 35.06], [6.0, 3.14, 33.25], [6.79, 0.74, 43.79], [6.03, 7.12, 42.03], [6.79, 0.74, 40.28], [6.03, 7.12, 38.52], [6.8, 0.74, 36.77], [6.05, 7.12, 35.01], [6.78, 0.75, 33.29], [7.56, 6.32, 43.79], [6.79, 4.73, 42.03], [7.56, 6.32, 40.28], [6.79, 4.73, 38.52], [7.56, 6.31, 36.77], [6.78, 4.72, 35.04], [7.52, 6.29, 33.28], [5.26, 5.52, 43.79], [4.5, 3.93, 42.03], [5.26, 5.52, 40.28], [4.5, 3.93, 38.52], [5.26, 5.52, 36.77], [4.5, 3.91, 34.98], [5.22, 5.55, 33.34]], "largest_force_eV_per_A": 0.055}, "notes_on_the_results": {"known_limit": "Against measurements of liquid metals on crystals with a gap, this method's works of separation did worse than predicting no change. They are those of ideal, clean faces, and can be many times the measured ones, above all on diamond, SiC and nitrides. ", "warnings": ["The Fermi level has reached r²SCAN's own valence band, whose carriers hold it back, so the barriers are less sure. The edges are read just behind the relaxed atoms.", "The joined cell has rearranged, moving an atom of As in ZnAs₂ by 1.8 Å, and another search could end elsewhere.", "The crystals have begun to react or mix, and the values include that. These atoms have lost at least half of their shortest bonds to their own crystal, and are bonded to the other: 1 As of ZnAs₂ (from As to Co)."]}, "run_times": ["structure search with the learned potential PET-MAD and D3 (142 atoms): 266 s on 16 vCPUs (AMD EPYC).", "r²SCAN+rVV10 potentials and edges of a bulk crystal in our DFT code (24 atoms): 14 s on 16 vCPUs (AMD EPYC).", "HSE06 band edges of a bulk crystal in our DFT code (24 atoms): 10 s on 60 vCPUs (AMD EPYC).", "r²SCAN+rVV10 relaxation of a slab in our DFT code, 3 runs (70 to 142 atoms): 57 to 1,872 s each on 16 vCPUs (AMD EPYC, Intel Xeon).", "r²SCAN+rVV10 single point of a slab in our DFT code (142 atoms): 936 s on 60 vCPUs (Intel Xeon).", "r²SCAN+rVV10 single point of a slab in our DFT code, 2 runs (70 to 72 atoms): 62 to 214 s each on 16 vCPUs (Intel Xeon)."]}